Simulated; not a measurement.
{"material": "Pm-3m TbMg(100) on P2₁/c La₂Si₂O₇(011)", "family": "metals on semiconductors and insulators", "design": {"substrate": "La2Si2O7", "film": "TbMg", "fit": 1}, "method": "One abrupt interface between two stoichiometric slabs in vacuum, at 0 K, with the film strained to the substrate. Indices are on the axes of each space group's standard setting. Each crystal was relaxed beforehand in r²SCAN+rVV10 in VASP. The learned potential PET-MAD ranked its faces and endings, and with D3 chose the arrangement, and but for magnetic metals and some other magnets set the film's thinning and inner displacements and each slab's far face, which DFT holds as they are. r²SCAN+rVV10 in our DFT code (PAW, 480 eV, dipole correction) relaxed up to 6 Å on each side of the interface, and the same atoms of each slab alone, for up to three pairs of endings. The values are those of the pair with the highest work of separation less the cost of its two cuts, which is the potential's less what the bare slabs gain in DFT. Band edges are those of the unstrained bulk crystals in HSE06, plus any spin–orbit shift from r²SCAN in VASP, lined up by the atoms' potentials in each slab's middle, and followed to the interface along any field there.", "check_against_measurements": {"summary": "The barriers were compared with published measurements on 249 pairs, whatever face was measured and with a pair's two barriers related by its measured gap, and were 0.45 eV off for electrons and 0.53 for holes (root mean square), with the largest misses on wide gaps. Their differences between two substrates under one metal beat predicting none, though for electrons only narrowly without the gaps of over 5 eV, but those between two metals on one substrate didn't: they were 0.44 eV off against 0.38, though 70% of those measured at 0.2 eV or more had the right sign. The works were compared with those of 62 pairs, mostly from liquid drops on ceramics or glass and then raised by 28% (the median by which the solid metals' calculated surface energies exceed their liquids' measured surface tensions), and were 0.76 J/m² too high on average, most of all on nitrides, SiC and diamond, and their differences were worse than predicting none (1.04 against 0.54 J/m²). The dipole is unchecked. Where two metals' barriers were calculated to differ by 0.65 eV or more, the measured difference was typically a third of that, so a ranking of metals is the calculation's, and may not hold in real contacts. The 25 electron barriers that were calculated at 0.6 eV or less, with 1.5 eV or more for holes, were 0.5 eV too low on average. About a fifth of the library was added after this comparison: most of its magnets, ordered alloys and semimetals, every crystal of over 24 atoms, and those with Pr, Nd or a noble gas. Eleven electron barriers with those metals, seven of them Cr's, were then 0.77 eV off, or 0.43 without Cr on BN, which was 2.2 eV too low. Three more were stopped unfinished.", "properties": {"electron barrier": {"bar": "missed, with an error in a change of substrate of 0.63 eV, against a bar of 0.40 and 1.31 for predicting no change", "least_change_taken_as_resolved": "0.65 eV"}, "hole barrier": {"bar": "missed, with an error in a change of substrate of 0.80 eV, against a bar of 0.40 and 1.71 for predicting no change", "least_change_taken_as_resolved": "0.8 eV"}}, "failed": {"a barrier's change between two metals on one substrate": "an error of 0.44 eV, against a bar of 0.40 and 0.38 for predicting no change", "work of separation": "an error in a change of 1.04 J/m², against a bar of 0.45 and 0.54 for predicting no change"}}, "known_limit": "Against measurements of liquid metals on crystals with a gap, this method's works of separation did worse than predicting no change. They are those of ideal, clean faces, and can be many times the measured ones, above all on diamond, SiC and nitrides. Where our DFT code holds a lanthanide's 4f shell in the core, it uses pslibrary's PAW files with an added f projector. That projector was set by agreement with VASP, so a repeat in VASP isn't wholly independent.", "warnings": ["The 4f electrons of Tb are held in the core, as for a trivalent atom, by pslibrary's PAW files with an added f projector that was set by agreement with VASP.", "Only those faces of La₂Si₂O₇ that have small cells were tried, so it may have one of lower energy.", "Nothing tests how far the two crystals would react in time, or whether this interface could be grown. Other faces, endings or oxygen contents can give very different values."], "caution": "Some of these results are doubtful; see the notes after them.", "substrate": {"formula": "La2Si2O7", "space_group": "P2_1/c", "lattice_lengths_A": [5.424, 8.746, 14.177], "face": "(011)", "cells_in_the_ending": 1, "outer_planes_before_relaxing": "La, La at 0.4 Å, O₂ at 0.9 Å, O₃ at 1.4 Å (the cut goes through a plane of La₂O, and leaves it partly filled, with La)", "on_the_relaxed_bare_face": "each element's outermost atom lies at a depth of 0.0 Å for La, 0.2 Å for O and 1.2 Å for Si", "hse06_gap_eV": 6.95, "r2scan_rvv10_gap_without_spin_orbit_coupling_eV": 5.57, "spin_orbit_coupling_included": true, "bare_ionisation_energy_eV": 5.21, "bare_electron_affinity_eV": -1.74}, "film": {"formula": "TbMg", "space_group": "Pm-3m", "lattice_lengths_A": [3.788, 3.788, 3.788], "face": "(100)", "cells_in_the_ending": 1, "outer_planes_before_relaxing": "Tb, Mg at 1.9 Å", "on_the_relaxed_bare_face": "each element's outermost atom lies at a depth of 0.0 Å for Tb and 1.8 Å for Mg", "note": "The lattice lengths are the unstrained crystal's, and the bare levels the strained film's.", "bare_work_function_eV": 2.91}, "fit": "6 cells of TbMg(100) on 1 of La₂Si₂O₇(011), with [011] along [100], in 85.6 Å² and 180 atoms; the film is strained by +1.3% and −1.8% in the plane and +0.5% along its normal", "values": {"electron_barrier_eV": 1.67, "hole_barrier_eV": 5.28, "work_of_separation_J_per_m2": 1.18, "shortest_distance_across_A": 2.27, "interface_dipole_eV": 2.98}, "standard_errors": {"electron_barrier_eV": 0.14, "hole_barrier_eV": 0.14, "interface_dipole_eV": 0.14}, "definitions": {"electron_barrier_eV": "The substrate's conduction edge less the Fermi level.", "hole_barrier_eV": "The Fermi level less the substrate's valence edge.", "work_of_separation_J_per_m2": "The energy to part the interface into two relaxed slabs, with the film still strained.", "shortest_distance_across_A": "The shortest distance between an atom of the substrate and one of the film.", "interface_dipole_eV": "How far joining raises the film's levels against the substrate's, from where a common vacuum level puts them.", "standard_errors": "Rough allowances for tied endings, a field in a slab, charge in r²SCAN's bands or a semimetal's gap on the k-mesh. They aren't statistical, and leave out the method's own error."}, "search": ["the learned potential PET-MAD, with D3's dispersion, relaxed 32 placings of 2 pairs of endings, and has a work of separation of 1.08 J/m² for this one", "La₂Si₂O₇ ends, before relaxing and in one cell of its face, in La, La at 0.4 Å, O₂ at 0.9 Å, O₃ at 1.4 Å (the cut goes through a plane of La₂O, and leaves it partly filled, with La)", "TbMg ends, before relaxing and in one cell of its face, in Tb, Mg at 1.9 Å", "the potential has no spin, and was given Y in place of Tb"], "other_endings": ["in the same DFT with TbMg ending in Mg, Tb at 1.9 Å, which ranks 0.26 J/m² behind: electron barrier 2.65 eV, hole barrier 4.30 eV, dipole +2.66 eV and work of separation 0.93 J/m², with a bare work function of 3.57 eV for TbMg and Mg–O nearest across (its joined cell's furthest atom, of Mg, moved 0.97 Å; less sure, for a field in a slab and states deep in a bare slab's gap)"], "bonding": "shortest distance across 2.27 Å (Tb–O, the film's atom first); contacts within 1.17 times their covalent radii and 0.7 Å of both atoms' shortest: Tb–O 5.8 per nm² at 2.27–2.42 Å, Tb–La 2.3 per nm² at 3.08–3.63 Å", "structure": {"cell_A": [[5.424, 0.0, 0.0], [-0.094, 15.782, 0.0], [0.0, 0.0, 50.4]], "symbols": "La La O O O O O La O Si O O Si O Si Si O O O La O O O O La O O O Si Si O Si O O Si O La O O O O O La La La La O O O O O La O Si O O Si O Si Si O O O La O O O O La O O O Si Si O Si O O Si O La O O O O O La La La La O O O O O La O Si O O Si O Si Si O O O La O O O O La O O O Si Si O Si O O Si O La O O O O O La La Mg Tb Mg Tb Mg Tb Mg Tb Mg Tb Mg Tb Mg Tb Mg Tb Mg Tb Mg Tb Mg Tb Mg Tb Mg Tb Mg Tb Mg Tb Mg Tb Mg Tb Mg Tb Mg Tb Mg Tb Mg Tb Mg Tb Mg Tb Mg Tb", "substrate_atoms": 132, "positions_from_the_learned_potential_A": [[4.16, 8.81, 6.96], [4.36, 2.79, 7.17], [2.6, 10.46, 7.18], [-0.06, 10.71, 7.54], [1.25, 2.45, 7.4], [4.0, 0.8, 7.78], [0.51, 7.66, 7.62], [3.93, 12.67, 8.17], [2.92, 4.25, 8.37], [1.4, 10.67, 8.27], [3.04, 7.55, 8.49], [0.16, 4.46, 8.44], [1.49, 3.54, 8.57], [5.3, 14.54, 8.85], [1.48, 7.85, 8.91], [4.06, 15.57, 9.03], [1.75, 12.05, 9.01], [2.79, 14.56, 9.16], [1.4, 9.43, 9.34], [4.2, 5.78, 9.82], [1.45, 2.93, 10.12], [1.0, 6.94, 10.15], [4.53, 12.32, 10.26], [4.27, 0.71, 10.38], [1.28, 13.65, 10.75], [3.96, 10.02, 11.33], [2.75, 4.85, 11.5], [3.74, 7.36, 11.59], [1.52, 3.78, 11.5], [4.14, 11.61, 11.65], [0.16, 4.64, 11.78], [4.21, 0.27, 11.93], [-0.08, 15.01, 12.28], [2.79, 12.22, 12.31], [3.97, 8.76, 12.32], [2.75, 15.26, 12.36], [1.4, 6.82, 12.48], [-0.04, 11.92, 12.64], [1.87, 2.88, 12.79], [4.5, 1.54, 12.88], [5.34, 8.67, 13.22], [2.75, 8.84, 13.43], [4.08, 3.81, 13.62], [1.36, 0.88, 13.78], [4.07, 13.66, 14.05], [1.35, 10.73, 14.21], [2.68, 5.7, 14.4], [0.09, 5.87, 14.61], [0.93, 13.0, 14.95], [3.55, 11.66, 15.04], [0.04, 2.62, 15.19], [4.02, 7.72, 15.35], [2.58, 15.06, 15.47], [1.45, 5.78, 15.51], [2.63, 2.32, 15.52], [-0.01, 15.32, 15.55], [1.21, 14.27, 15.9], [5.3, 9.88, 16.01], [1.28, 2.92, 16.2], [3.94, 10.74, 16.3], [1.74, 7.15, 16.31], [2.71, 9.69, 16.41], [1.45, 4.51, 16.51], [4.11, 0.99, 16.99], [1.22, 13.83, 17.46], [0.89, 2.11, 17.53], [4.54, 7.59, 17.58], [4.11, 11.64, 17.65], [1.32, 8.71, 18.12], [3.98, 5.18, 18.6], [2.71, 0.0, 18.7], [3.69, 2.54, 18.8], [1.39, 14.73, 18.81], [4.15, 6.77, 18.91], [0.03, 15.59, 19.1], [4.12, 11.21, 19.21], [5.34, 10.16, 19.56], [2.79, 7.38, 19.59], [3.97, 3.91, 19.6], [2.75, 10.42, 19.64], [1.4, 1.97, 19.76], [5.38, 7.08, 19.92], [1.78, 13.81, 20.07], [4.4, 12.47, 20.16], [5.34, 3.82, 20.5], [2.75, 3.99, 20.71], [3.98, 14.75, 20.9], [1.26, 11.81, 21.06], [4.07, 8.82, 21.33], [1.35, 5.88, 21.49], [2.68, 0.85, 21.68], [0.09, 1.02, 21.89], [0.93, 8.15, 22.23], [3.55, 6.81, 22.32], [-0.05, 13.55, 22.47], [4.02, 2.88, 22.63], [2.58, 10.21, 22.75], [1.45, 0.96, 22.73], [2.49, 13.28, 22.9], [0.0, 10.45, 22.91], [1.23, 9.4, 23.21], [5.27, 5.05, 23.34], [1.14, 13.93, 23.5], [3.92, 5.92, 23.59], [1.67, 2.42, 23.37], [2.72, 4.83, 23.6], [1.36, 15.53, 23.78], [4.02, 11.92, 24.32], [1.23, 8.92, 24.8], [0.65, 13.35, 24.92], [4.52, 2.53, 25.11], [4.0, 6.72, 25.01], [1.21, 3.89, 25.14], [4.31, 0.19, 26.34], [2.43, 11.05, 25.83], [3.6, 13.36, 26.5], [1.22, 10.01, 26.04], [3.77, 1.77, 26.3], [5.33, 10.93, 26.1], [3.97, 5.97, 26.49], [5.33, 5.17, 26.66], [2.18, 1.89, 26.15], [3.82, 14.7, 27.33], [2.59, 5.16, 26.61], [1.25, 12.81, 27.02], [4.2, 2.18, 27.84], [1.37, 9.3, 27.52], [3.95, 7.11, 27.66], [5.1, 14.51, 28.36], [2.41, 14.98, 28.13], [1.26, 6.97, 27.46], [0.95, 1.07, 27.84], [3.93, 15.07, 43.44], [1.21, 15.07, 41.47], [3.93, 15.07, 39.55], [1.21, 15.07, 37.66], [3.92, 15.07, 35.75], [1.22, 15.02, 33.9], [3.95, 15.18, 32.05], [1.26, 14.87, 30.26], [3.99, 4.55, 43.44], [1.28, 4.55, 41.47], [3.99, 4.55, 39.55], [1.27, 4.55, 37.66], [3.99, 4.55, 35.75], [1.26, 4.57, 33.86], [3.96, 4.62, 32.03], [1.23, 4.46, 30.32], [1.29, 1.92, 43.44], [4.0, 1.92, 41.47], [1.29, 1.92, 39.55], [4.0, 1.92, 37.66], [1.29, 1.92, 35.75], [3.96, 1.97, 33.88], [1.19, 1.79, 31.91], [3.88, 2.12, 30.06], [3.96, 9.81, 43.44], [1.24, 9.81, 41.47], [3.96, 9.81, 39.55], [1.24, 9.81, 37.66], [3.96, 9.81, 35.75], [1.26, 9.79, 33.82], [3.99, 9.83, 31.75], [1.31, 9.86, 29.71], [1.26, 7.18, 43.44], [3.97, 7.18, 41.47], [1.26, 7.18, 39.55], [3.97, 7.18, 37.66], [1.26, 7.18, 35.75], [3.97, 7.22, 33.81], [1.26, 7.27, 31.75], [3.97, 7.08, 29.93], [1.23, 12.44, 43.44], [3.94, 12.44, 41.47], [1.23, 12.44, 39.55], [3.94, 12.44, 37.66], [1.23, 12.44, 35.75], [3.98, 12.43, 33.79], [1.31, 12.29, 31.86], [4.07, 12.63, 30.03]], "relaxed_positions_A": [[4.16, 8.81, 6.96], [4.36, 2.79, 7.17], [2.6, 10.46, 7.18], [-0.06, 10.71, 7.54], [1.25, 2.45, 7.4], [4.0, 0.8, 7.78], [0.51, 7.66, 7.62], [3.93, 12.67, 8.17], [2.92, 4.25, 8.37], [1.4, 10.67, 8.27], [3.04, 7.55, 8.49], [0.16, 4.46, 8.44], [1.49, 3.54, 8.57], [5.3, 14.54, 8.85], [1.48, 7.85, 8.91], [4.06, 15.57, 9.03], [1.75, 12.05, 9.01], [2.79, 14.56, 9.16], [1.4, 9.43, 9.34], [4.2, 5.78, 9.82], [1.45, 2.93, 10.12], [1.0, 6.94, 10.15], [4.53, 12.32, 10.26], [4.27, 0.71, 10.38], [1.28, 13.65, 10.75], [3.96, 10.02, 11.33], [2.75, 4.85, 11.5], [3.74, 7.36, 11.59], [1.52, 3.78, 11.5], [4.14, 11.61, 11.65], [0.16, 4.64, 11.78], [4.21, 0.27, 11.93], [-0.08, 15.01, 12.28], [2.79, 12.22, 12.31], [3.97, 8.76, 12.32], [2.75, 15.26, 12.36], [1.4, 6.82, 12.48], [-0.04, 11.92, 12.64], [1.87, 2.88, 12.79], [4.5, 1.54, 12.88], [5.34, 8.67, 13.22], [2.75, 8.84, 13.43], [4.08, 3.81, 13.62], [1.36, 0.88, 13.78], [4.07, 13.66, 14.05], [1.35, 10.73, 14.21], [2.68, 5.7, 14.4], [0.09, 5.87, 14.61], [0.93, 13.0, 14.95], [3.55, 11.66, 15.04], [0.04, 2.62, 15.19], [4.02, 7.72, 15.35], [2.58, 15.06, 15.47], [1.45, 5.78, 15.51], [2.63, 2.32, 15.52], [-0.01, 15.32, 15.55], [1.21, 14.27, 15.9], [5.3, 9.88, 16.01], [1.28, 2.92, 16.2], [3.94, 10.74, 16.3], [1.74, 7.15, 16.31], [2.71, 9.69, 16.41], [1.45, 4.51, 16.51], [4.11, 0.99, 16.99], [1.22, 13.83, 17.46], [0.89, 2.11, 17.53], [4.54, 7.59, 17.58], [4.11, 11.64, 17.65], [1.32, 8.71, 18.12], [3.98, 5.18, 18.6], [2.71, 0.0, 18.7], [3.69, 2.54, 18.8], [1.39, 14.73, 18.81], [4.15, 6.77, 18.91], [0.03, 15.59, 19.1], [4.12, 11.21, 19.21], [5.34, 10.16, 19.56], [2.79, 7.38, 19.59], [3.97, 3.91, 19.6], [2.75, 10.42, 19.64], [1.4, 1.97, 19.76], [5.38, 7.08, 19.92], [1.78, 13.81, 20.07], [4.4, 12.47, 20.16], [5.34, 3.82, 20.5], [2.75, 3.99, 20.71], [3.98, 14.75, 20.9], [1.26, 11.81, 21.06], [4.07, 8.82, 21.33], [1.35, 5.88, 21.49], [2.68, 0.85, 21.68], [0.09, 1.02, 21.89], [0.93, 8.15, 22.23], [3.55, 6.81, 22.32], [-0.05, 13.55, 22.47], [4.02, 2.88, 22.63], [2.58, 10.21, 22.75], [1.45, 0.95, 22.75], [2.48, 13.26, 22.88], [0.01, 10.45, 22.86], [1.23, 9.4, 23.2], [5.26, 5.03, 23.34], [1.13, 13.92, 23.52], [3.9, 5.91, 23.6], [1.67, 2.39, 23.43], [2.69, 4.83, 23.59], [1.37, 15.51, 23.8], [4.01, 11.9, 24.28], [1.19, 8.89, 24.79], [0.6, 13.32, 24.91], [4.39, 2.63, 25.07], [3.97, 6.72, 25.01], [1.21, 3.87, 25.19], [4.23, 0.31, 26.36], [2.46, 10.97, 25.81], [3.33, 13.55, 26.01], [1.22, 9.98, 26.02], [3.77, 1.93, 26.38], [5.34, 10.92, 26.08], [3.98, 6.0, 26.51], [5.37, 5.22, 26.65], [2.16, 2.01, 26.45], [3.73, 14.66, 27.07], [2.62, 5.16, 26.65], [1.3, 12.73, 26.97], [4.46, 2.39, 27.79], [1.37, 9.29, 27.51], [3.96, 7.15, 27.67], [5.01, 14.23, 27.98], [2.45, 14.83, 28.08], [1.29, 6.99, 27.49], [0.84, 0.78, 27.88], [4.12, 15.26, 43.39], [1.4, 15.26, 41.42], [4.11, 15.26, 39.5], [1.4, 15.26, 37.61], [4.11, 15.26, 35.71], [1.52, 15.17, 33.84], [4.38, 15.44, 31.96], [1.79, 15.11, 30.38], [4.18, 4.74, 43.39], [1.46, 4.74, 41.42], [4.18, 4.74, 39.5], [1.46, 4.74, 37.61], [4.17, 4.74, 35.71], [1.41, 4.79, 33.78], [4.08, 4.79, 32.0], [1.34, 4.68, 30.29], [1.48, 2.11, 43.39], [4.19, 2.11, 41.42], [1.48, 2.11, 39.5], [4.19, 2.11, 37.61], [1.48, 2.11, 35.71], [4.13, 2.15, 33.84], [1.36, 2.03, 31.94], [4.02, 2.36, 30.01], [4.15, 10.0, 43.39], [1.43, 10.0, 41.42], [4.15, 10.0, 39.5], [1.43, 10.0, 37.61], [4.14, 10.0, 35.71], [1.42, 9.95, 33.78], [4.13, 10.05, 31.71], [1.4, 9.98, 29.71], [1.45, 7.37, 43.39], [4.16, 7.37, 41.42], [1.45, 7.37, 39.5], [4.16, 7.37, 37.61], [1.45, 7.37, 35.71], [4.12, 7.41, 33.77], [1.36, 7.44, 31.76], [4.05, 7.24, 29.94], [1.42, 12.63, 43.39], [4.13, 12.63, 41.42], [1.42, 12.63, 39.5], [4.13, 12.63, 37.61], [1.42, 12.63, 35.71], [4.18, 12.63, 33.71], [1.5, 12.43, 31.84], [4.35, 12.98, 29.95]], "largest_force_eV_per_A": 0.041}, "notes_on_the_results": {"warnings": ["The slab of La₂Si₂O₇ carries a field, by which its levels are put 0.91 eV lower at the interface than in its middle. The values are less sure for that.", "Alone, the slab of La₂Si₂O₇ has states deep in its gap, as a face that isn't fully reconstructed does. Its bare levels, the dipole and the work may therefore be far from a real surface's, and so may the line-up where the crystals hardly bond."]}, "run_times": ["structure search with the learned potential PET-MAD and D3 (180 atoms): 529 s on 16 vCPUs (AMD EPYC).", "r²SCAN+rVV10 potentials and edges of a bulk crystal in our DFT code (44 atoms): 11 s on 16 vCPUs (AMD EPYC).", "HSE06 band edges of a bulk crystal in our DFT code (44 atoms): 19 s on 60 vCPUs (AMD EPYC).", "r²SCAN+rVV10 relaxation of a slab in our DFT code, 3 runs (180 atoms): 10,138 to 19,907 s each on 16 vCPUs (AMD EPYC).", "r²SCAN+rVV10 single point of a slab in our DFT code, 2 runs (180 atoms): 3,588 to 5,741 s each on 16 vCPUs (AMD EPYC).", "r²SCAN+rVV10 relaxation of a slab in our DFT code, 3 runs (48 to 132 atoms): 38 to 211 s each on 16 vCPUs (AMD EPYC).", "r²SCAN+rVV10 single point of a slab in our DFT code, 3 runs (48 to 132 atoms): 15 to 143 s each on 16 vCPUs (AMD EPYC, Intel Xeon)."]}